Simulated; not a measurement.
{"series": "Covers on the 0.72 nm (0001) film of TaN (WC type) with both faces ending in Ta", "what_changes": "the element on its upper face, at 6.7 atoms per nm²", "about": "These values are gathered from the members' own records, and the series may have further members that aren't given here. A pair of members is compared in the methods that have both. The methods disagree on it if two put it in opposite orders, each by more than any stated margin, and it's otherwise too close to tell if one is within that margin. Signs are counted likewise. A percentage is null where the mean size is within the margin. Agreement between methods doesn't show that they're right.", "quantities": [{"quantity": "the change in the ballistic conductance along [11-20], in % of the bare film's", "methods_and_checks": ["Plane-wave DFT in VASP, for perfect, free-standing cuts through the crystal, relaxed in r²SCAN, and scaled to each other method's lattice. The cover has one atom in every 2 repeats of the bare film, or 6.7 per nm². It's perfectly ordered, so it changes the bands but scatters nothing. Its atoms lie 2.9 Å apart, in rows that are 5.1 Å apart and run at 60° to [11-20] and 30° to [1-100]. PBEsol+SOC has spin–orbit coupling. Sizes are nominal. The ballistic conductance counts the open channels at 300 K, and isn't a resistivity. It hasn't been checked against measurements."], "members": [{"member": "Cl", "note": "It has moments in r²SCAN, unlike the bulk in these runs. r²SCAN tends to overestimate a metal's moments, so they may be too large or spurious. Only r²SCAN's values are of a state with spin, as the other methods' final runs have none, which is part of their spread. In r²SCAN its moments gain under 5 meV, and weren't checked on denser k-points, so the state with no spin may be as low. Cl atoms this close in their rows probably repel one another, so they bind more weakly than in a sparser cover, and their overlap may be much of the change in conductance. In r²SCAN two starts ended in different states of the spins. Of the bare film. The methods differ by over half on the largest moment, which is part of their spread.", "r²SCAN": -32.0, "PBEsol": -44.0, "RPBE": -44.0, "PBEsol+SOC": -47.0}, {"member": "F", "note": "It has moments in r²SCAN, unlike the bulk in these runs. r²SCAN tends to overestimate a metal's moments, so they may be too large or spurious. The methods differ by over half on the largest moment, which is part of their spread. In r²SCAN two starts ended in different states of the spins. ", "r²SCAN": -33.0, "PBEsol": -44.0, "RPBE": -44.0, "PBEsol+SOC": -47.0}, {"member": "H", "note": "It has moments in r²SCAN, unlike the bulk in these runs. r²SCAN tends to overestimate a metal's moments, so they may be too large or spurious. The methods differ by over half on the largest moment, which is part of their spread. In r²SCAN two starts ended in different states of the spins. ", "r²SCAN": -34.0, "PBEsol": -43.0, "RPBE": -44.0, "PBEsol+SOC": -46.0}, {"member": "N", "note": "In r²SCAN two starts ended in different states of the spins. Of the bare film. It has moments in r²SCAN, unlike the bulk in these runs. r²SCAN tends to overestimate a metal's moments, so they may be too large or spurious. Of the bare film. The methods differ by over half on the largest moment, which is part of their spread. Of the bare film. ", "r²SCAN": 14.0, "PBEsol": -12.0, "RPBE": -14.0, "PBEsol+SOC": -12.0}, {"member": "O", "note": "It has moments in r²SCAN, unlike the bulk in these runs. r²SCAN tends to overestimate a metal's moments, so they may be too large or spurious. Only r²SCAN's values are of a state with spin, as the other methods' final runs have none, which is part of their spread. In r²SCAN its moments gain under 5 meV, and weren't checked on denser k-points, so the state with no spin may be as low. In r²SCAN two starts ended in different states of the spins. Of the bare film. The methods differ by over half on the largest moment, which is part of their spread.", "r²SCAN": 14.0, "PBEsol": -7.0, "RPBE": -7.0, "PBEsol+SOC": -9.0}], "agreement": {"margin": 3.0, "all methods": {"on_each_member's_sign": {"agree": 3, "disagree": 2}, "on_each_pair's_order": {"agree": 6, "disagree": 0, "too_close_to_tell": 4}}, "PBEsol against r²SCAN": {"on_each_member's_sign": {"agree": 3, "disagree": 2}, "on_each_pair's_order": {"agree": 6, "disagree": 0, "too_close_to_tell": 4}, "mean_difference": -15.8, "mean_absolute_difference_as_percent_of_the_mean_size": 62.2, "mean_absolute_difference_in_changes_between_members_as_percent_of_their_mean_size": 30.8}, "RPBE against r²SCAN": {"on_each_member's_sign": {"agree": 3, "disagree": 2}, "on_each_pair's_order": {"agree": 6, "disagree": 0, "too_close_to_tell": 4}, "mean_difference": -16.4, "mean_absolute_difference_as_percent_of_the_mean_size": 64.6, "mean_absolute_difference_in_changes_between_members_as_percent_of_their_mean_size": 32.2}, "PBEsol+SOC against r²SCAN": {"on_each_member's_sign": {"agree": 3, "disagree": 2}, "on_each_pair's_order": {"agree": 6, "disagree": 0, "too_close_to_tell": 4}, "mean_difference": -18.0, "mean_absolute_difference_as_percent_of_the_mean_size": 70.9, "mean_absolute_difference_in_changes_between_members_as_percent_of_their_mean_size": 25.9}}}, {"quantity": "the change in the ballistic conductance along [1-100], in % of the bare film's", "methods_and_checks": ["Plane-wave DFT in VASP, for perfect, free-standing cuts through the crystal, relaxed in r²SCAN, and scaled to each other method's lattice. The cover has one atom in every 2 repeats of the bare film, or 6.7 per nm². It's perfectly ordered, so it changes the bands but scatters nothing. Its atoms lie 2.9 Å apart, in rows that are 5.1 Å apart and run at 60° to [11-20] and 30° to [1-100]. PBEsol+SOC has spin–orbit coupling. Sizes are nominal. The ballistic conductance counts the open channels at 300 K, and isn't a resistivity. It hasn't been checked against measurements."], "members": [{"member": "Cl", "note": "It has moments in r²SCAN, unlike the bulk in these runs. r²SCAN tends to overestimate a metal's moments, so they may be too large or spurious. Only r²SCAN's values are of a state with spin, as the other methods' final runs have none, which is part of their spread. In r²SCAN its moments gain under 5 meV, and weren't checked on denser k-points, so the state with no spin may be as low. Cl atoms this close in their rows probably repel one another, so they bind more weakly than in a sparser cover, and their overlap may be much of the change in conductance. In r²SCAN two starts ended in different states of the spins. Of the bare film. The methods differ by over half on the largest moment, which is part of their spread.", "r²SCAN": -32.0, "PBEsol": -44.0, "RPBE": -44.0, "PBEsol+SOC": -47.0}, {"member": "F", "note": "It has moments in r²SCAN, unlike the bulk in these runs. r²SCAN tends to overestimate a metal's moments, so they may be too large or spurious. The methods differ by over half on the largest moment, which is part of their spread. In r²SCAN two starts ended in different states of the spins. ", "r²SCAN": -32.0, "PBEsol": -44.0, "RPBE": -43.0, "PBEsol+SOC": -46.0}, {"member": "H", "note": "It has moments in r²SCAN, unlike the bulk in these runs. r²SCAN tends to overestimate a metal's moments, so they may be too large or spurious. The methods differ by over half on the largest moment, which is part of their spread. In r²SCAN two starts ended in different states of the spins. ", "r²SCAN": -32.0, "PBEsol": -42.0, "RPBE": -42.0, "PBEsol+SOC": -45.0}, {"member": "N", "note": "In r²SCAN two starts ended in different states of the spins. Of the bare film. It has moments in r²SCAN, unlike the bulk in these runs. r²SCAN tends to overestimate a metal's moments, so they may be too large or spurious. Of the bare film. The methods differ by over half on the largest moment, which is part of their spread. Of the bare film. ", "r²SCAN": 9.0, "PBEsol": -18.0, "RPBE": -20.0, "PBEsol+SOC": -18.0}, {"member": "O", "note": "It has moments in r²SCAN, unlike the bulk in these runs. r²SCAN tends to overestimate a metal's moments, so they may be too large or spurious. Only r²SCAN's values are of a state with spin, as the other methods' final runs have none, which is part of their spread. In r²SCAN its moments gain under 5 meV, and weren't checked on denser k-points, so the state with no spin may be as low. In r²SCAN two starts ended in different states of the spins. Of the bare film. The methods differ by over half on the largest moment, which is part of their spread.", "r²SCAN": 10.0, "PBEsol": -10.0, "RPBE": -10.0, "PBEsol+SOC": -12.0}], "agreement": {"margin": 3.0, "all methods": {"on_each_member's_sign": {"agree": 3, "disagree": 2}, "on_each_pair's_order": {"agree": 6, "disagree": 0, "too_close_to_tell": 4}}, "PBEsol against r²SCAN": {"on_each_member's_sign": {"agree": 3, "disagree": 2}, "on_each_pair's_order": {"agree": 6, "disagree": 0, "too_close_to_tell": 4}, "mean_difference": -16.2, "mean_absolute_difference_as_percent_of_the_mean_size": 70.4, "mean_absolute_difference_in_changes_between_members_as_percent_of_their_mean_size": 33.6}, "RPBE against r²SCAN": {"on_each_member's_sign": {"agree": 3, "disagree": 2}, "on_each_pair's_order": {"agree": 6, "disagree": 0, "too_close_to_tell": 4}, "mean_difference": -16.4, "mean_absolute_difference_as_percent_of_the_mean_size": 71.3, "mean_absolute_difference_in_changes_between_members_as_percent_of_their_mean_size": 37.6}, "PBEsol+SOC against r²SCAN": {"on_each_member's_sign": {"agree": 3, "disagree": 2}, "on_each_pair's_order": {"agree": 6, "disagree": 0, "too_close_to_tell": 4}, "mean_difference": -18.2, "mean_absolute_difference_as_percent_of_the_mean_size": 79.1, "mean_absolute_difference_in_changes_between_members_as_percent_of_their_mean_size": 28.8}}}]}